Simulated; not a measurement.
{"property": "local vibrational modes of a defect", "host": "diamond", "formula": "C", "defect": "Ge on a site of C paired with an interstitial C", "symbol": "Ge_C–C_i", "charge": "-1", "space_group_of_the_host": "Fd-3m", "series": ["Local modes of an interstitial C paired with another defect, in diamond", "Local modes of Ge_C–C_i in diamond, by charge", "Local modes of Ge_C–C_i(-1) across hosts"], "method": "Every value is calculated by DFT, and not measured, in the plane-wave PAW program VASP 6.6.1, and is in the meta-GGA r²SCAN unless it's under another method's name. The cell has 96 sites, on the lattice of r²SCAN in our DFT code, with one mean-value k-point, a cutoff of 500 eV and the PAW files C_GW_new and Ge_d. Its charge has a uniform background, and its forces no correction for that. Each run began with a rough one in PBEsol, from neutral atoms, whose mismatch in charge can set off a BRMIX warning there. The form and spin that it starts from were the lowest at this charge in HSE06, in a search of many sites, shapes and spins in our DFT code, on an earlier build, in which this charge is stable for some Fermi levels. That leaves out states whose carrier spreads into the host's bands. Such a search misses a lower form in about 4% of cases. r²SCAN relaxed that start, and moved the light atom (C#1) by ±0.02 Å along three axes. The other force constants began as the perfect supercell's in r²SCAN, with guessed springs for new bonds. Those that a local mode needs were then calculated, by further moves along it, until at least 95% of it lay along calculated moves. That analysis is by our own code. To compare methods, the screened hybrid HSE06 and the GGAs PBEsol and RPBE were each set to relax the defect in that cell, and to move it there along the highest of those modes, up to three (only the highest of a degenerate set), allowing for a small change in their shape. All keep that one lattice. Each method's own would change its values. There is no dispersion term, spin–orbit coupling, temperature or zero-point expansion of the lattice.", "lab_check": "For modes of heavier atoms, r²SCAN passed a check against 45 measured lines in semiconductors, with none in an oxide. It found no mode for one. Its harmonic values of the rest were 2.0% off on average and 9% at worst, and its changes between defects in one host were 8% off, with the right sign in 269 of the 270 that were over 3%. HSE06 was about 2% off, and PBEsol and RPBE 3 to 4% too low. Over both H and heavier atoms, 45 isotope shifts were 4.6% off. Most of the measured lines were read in abstracts, reviews and tables, and no mode in a gap of the host's bands was among them.", "known_error": "In 95 defects in oxides, nitrides and other crystals with wide gaps, a cell of about twice this size changed local modes by 0.5% on average and 2.6% at most, but for one that relaxed otherwise. A 2×2×2 k-mesh changed those of about 120 defects by 0.2% on average and 3% at most. Harder PAW files at 950 eV changed 115 defects' modes by 0.5% on average and 7% at most. Moving every atom changed three defects' by at most 0.2%. A mode near a band's edge can count as local in one cell and not in another, and one can be missed if it's weakly localised, above all in a gap, or if it lies mostly on a displaced neighbour. Under 1,000 cm⁻¹ HSE06's values, which come from its forces, are now and then rough. ", "definitions": "A local mode here lies outside the perfect crystal's phonon bands (over 1% above their top, or in a gap and 2.5% clear of them), and has at least 30% of its kinetic energy on the light atoms and their neighbours. The defect's other atoms may have modes of their own, which are given apart, and only where they were calculated and lie over 2% above the bands. The point group is that of the atoms within about 3 Å of the defect, to 0.05 Å. Modes that it makes degenerate are given as one, at their mean, since the cell's shape and its k-points can split them, and can lower the point group too. Wavenumbers are harmonic unless they're called anharmonic, and are for each element's commonest isotope. Whether a mode shows in infrared absorption or Raman scattering isn't calculated. A light atom's force constants and own wavenumbers are with every other atom held, along its three principal axes, and aren't lines of a spectrum. Its quartiles are those of the wavenumbers among which its kinetic energy along that axis is shared once all atoms move. Inside the host's bands these are rough, since they rest mostly on the perfect crystal's force constants, and are no sharp lines. A small v is a vacancy.", "structure_in_r²SCAN": {"shape": "One Ge lies on a 4-fold site of C, with 5 C at 1.79 to 2.06 Å. One C lies 0.68 Å from a 4-fold site of C, with 3 C at 1.32 to 1.40 Å. Those two atoms are 2.43 Å apart. Of the host's other atoms, these have drawn apart: C–C from 1.54 to 2.16 Å and C–C from 1.54 to 2.38 Å.", "point_group": "Cs", "atoms_Å": {"C#1": "0.000 0.000 0.000", "C#2": "0.228 1.278 0.258", "C#3": "-0.927 -0.429 -0.927", "C#4": "0.859 -0.708 0.841", "Ge#5": "1.639 0.705 1.652", "C#6": "1.856 -1.300 0.005", "C#7": "0.008 -1.276 1.851", "C#8": "0.987 1.770 -0.855", "C#9": "-0.874 1.793 1.002"}, "largest_force_left_eV/Å": 0.008}, "electrons_in_r²SCAN": {"net_spin_μB": 1, "moments_in_the_atoms'_spheres_μB": {"C#1": 0.49}, "least_gap_within_one_spin_at_the_k_point_eV": 1.82, "energies_of_other_net_spins_above_it_unrelaxed_eV": {"3 μB": 2.84}}, "top_of_the_host's_phonon_bands_in_r²SCAN": "1349 cm⁻¹, from the force constants of a perfect cell of 216 sites.", "local_modes": [{"r²SCAN_wavenumber_cm⁻¹": 1853, "degeneracy": 1, "lies": "37% above the host's phonon bands", "motion": "It mainly stretches C#2–C#1.", "shares_of_its_kinetic_energy": {"C#1": 0.52, "C#2": 0.42, "C#3": 0.05}, "moves_for_a_longest_of_1": {"C#1": "-0.31 -0.90 -0.32", "C#2": "0.07 0.88 0.13", "C#3": "0.20 0.11 0.20", "C#9": "0.05 -0.05 -0.02"}, "changes_of_bonds_with_those_moves": {"C#1–C#2": 1.87, "C#1–C#3": -1.01}, "direction_of_C#1's_move": "26° from a ⟨100⟩ direction", "isotopes_in_r²SCAN": [{"change": "¹³C in place of ¹²C at C#1", "wavenumber_cm⁻¹": 1816, "shift_cm⁻¹": -37.3}, {"change": "¹³C in place of ¹²C at C#2", "wavenumber_cm⁻¹": 1824, "shift_cm⁻¹": -29.0}], "by_method_cm⁻¹": {"r²SCAN": 1853, "HSE06": 1862, "PBEsol": 1822, "RPBE": 1828}, "methods'_range_as_%_of_their_mean": 2.2}, {"r²SCAN_wavenumber_cm⁻¹": 1631, "degeneracy": 1, "lies": "21% above the host's phonon bands", "shares_of_its_kinetic_energy": {"C#1": 0.54, "C#4": 0.21, "C#3": 0.2, "C#2": 0.04}, "moves_for_a_longest_of_1": {"C#1": "-0.65 0.40 -0.64", "C#2": "-0.01 -0.27 -0.06", "C#3": "0.42 0.13 0.42", "C#4": "0.39 -0.35 0.35"}, "changes_of_bonds_with_those_moves": {"C#1–C#2": -0.43, "C#1–C#3": -1.35, "C#1–C#4": 1.62}, "direction_of_C#1's_move": "11° from a ⟨111⟩ direction", "isotopes_in_r²SCAN": [{"change": "¹³C in place of ¹²C at C#1", "wavenumber_cm⁻¹": 1598, "shift_cm⁻¹": -33.5}], "by_method_cm⁻¹": {"r²SCAN": 1631, "HSE06": 1648, "PBEsol": 1614, "RPBE": 1617}, "methods'_range_as_%_of_their_mean": 2.1}, {"r²SCAN_wavenumber_cm⁻¹": 1486, "degeneracy": 1, "lies": "10% above the host's phonon bands", "motion": "It's mostly a motion of other atoms, with under a tenth of its kinetic energy on C#1.", "shares_of_its_kinetic_energy": {"C#2": 0.33, "C#4": 0.18, "C#9": 0.16, "C#8": 0.12, "C#6": 0.1, "C#7": 0.07}, "moves_for_a_longest_of_1": {"C#1": "-0.04 0.08 -0.01", "C#2": "-0.72 -0.02 0.69", "C#4": "-0.49 0.00 0.56", "C#6": "0.37 -0.28 -0.28", "C#7": "0.24 0.24 -0.33", "C#8": "0.27 0.23 -0.49", "C#9": "0.55 -0.28 -0.32"}, "changes_of_bonds_with_those_moves": {"C#1–C#4": 0.1}, "by_method_cm⁻¹": {"r²SCAN": 1486, "HSE06": 1504, "PBEsol": 1471, "RPBE": 1476}, "methods'_range_as_%_of_their_mean": 2.2}, {"r²SCAN_wavenumber_cm⁻¹": 1461, "degeneracy": 1, "lies": "8% above the host's phonon bands", "motion": "It's mostly a motion of other atoms, with under a tenth of its kinetic energy on C#1.", "shares_of_its_kinetic_energy": {"C#4": 0.28, "C#6": 0.22, "C#2": 0.15, "C#9": 0.12, "C#7": 0.1, "C#8": 0.05}, "moves_for_a_longest_of_1": {"C#1": "0.03 0.15 0.07", "C#2": "-0.54 0.17 0.48", "C#3": "-0.15 -0.09 -0.14", "C#4": "0.75 -0.32 -0.58", "C#6": "-0.60 0.51 0.43", "C#7": "-0.31 -0.31 0.41", "C#8": "0.16 0.16 -0.38", "C#9": "0.53 -0.30 -0.26"}, "changes_of_bonds_with_those_moves": {"C#1–C#3": 0.34, "C#1–C#4": 0.29}}, {"r²SCAN_wavenumber_cm⁻¹": 1409, "degeneracy": 1, "lies": "4% above the host's phonon bands", "motion": "It's mostly a motion of other atoms, with under a tenth of its kinetic energy on C#1.", "shares_of_its_kinetic_energy": {"C#4": 0.25, "C#3": 0.14, "C#7": 0.13, "C#2": 0.09, "C#8": 0.06, "C#1": 0.04, "C#6": 0.02}, "moves_for_a_longest_of_1": {"C#1": "0.07 0.37 0.06", "C#2": "0.09 0.57 -0.19", "C#3": "-0.48 -0.31 -0.47", "C#4": "0.18 -0.84 0.51", "C#6": "-0.18 0.23 0.01", "C#7": "0.21 0.49 -0.47", "C#8": "-0.10 -0.28 0.38", "C#9": "0.05 -0.13 -0.04"}, "changes_of_bonds_with_those_moves": {"C#1–C#2": 0.15, "C#1–C#3": 0.94, "C#1–C#4": 0.96}, "isotopes_in_r²SCAN": [{"change": "¹³C in place of ¹²C at C#1", "wavenumber_cm⁻¹": 1407, "shift_cm⁻¹": -2.1}]}], "modes_above_the_bands_on_the_defect's_other_atoms": [{"r²SCAN_wavenumber_cm⁻¹": 1389, "atom_with_the_largest_share": "C (10%), 2.5 Å from the nearest light atom, with C at 1.49 Å, C at 1.52 Å, C at 1.56 Å and C at 1.57 Å"}], "light_atoms_in_r²SCAN": [{"atom": "C#1", "neighbours_Å": {"C#2": 1.323, "C#3": 1.379, "C#4": 1.395}, "principal_axes": [{"axis": "-0.35 -0.86 -0.36", "force_constant_eV/Å²": 96.0, "own_wavenumber_cm⁻¹": 1475, "quartiles_cm⁻¹": [760, 1850, 1850]}, {"axis": "0.62 -0.51 0.60", "force_constant_eV/Å²": 75.2, "own_wavenumber_cm⁻¹": 1306, "quartiles_cm⁻¹": [720, 1630, 1630]}, {"axis": "0.70 0.01 -0.71", "force_constant_eV/Å²": 14.4, "own_wavenumber_cm⁻¹": 571, "quartiles_cm⁻¹": [430, 500, 620]}]}], "bonds_by_method_Å": {"C#1–C#2": {"r²SCAN": 1.323, "HSE06": 1.326, "PBEsol": 1.329, "RPBE": 1.329}}, "host_crystal": {"primitive_cell_Å": ["0.0000 1.7799 -1.7799", "-1.7799 -1.7799 0.0000", "0.0000 1.7799 1.7799"], "supercell_matrices": {"96 sites": [[2, 4, 4], [0, 4, 1], [-2, 0, 3]]}}, "run_times": ["r²SCAN relaxation, force constants and local modes, in VASP, in the small cell (97 atoms): 4,782 s on 16 vCPUs (Intel Xeon).", "HSE06 relaxation and displacements, in VASP, in the small cell (97 atoms): 1,522 s on 32 vCPUs (Intel Xeon).", "PBEsol relaxation and displacements, in VASP, in the small cell (97 atoms): 1,094 s on 16 vCPUs (Intel Xeon).", "RPBE relaxation and displacements, in VASP, in the small cell (97 atoms): 549 s on 16 vCPUs (Intel Xeon).", "r²SCAN single point at another spin, in VASP, in the small cell (97 atoms): 114 s on 16 vCPUs (AMD EPYC)."]}